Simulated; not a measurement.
{"material": "Pnma LaInO₃(100) on Cc BiScO₃(010)", "family": "junctions of semiconductors and insulators", "design": {"substrate": "BiScO3", "film": "LaInO3", "fit": 1}, "method": "One abrupt interface between two stoichiometric slabs in vacuum, at 0 K, with the film strained to the substrate. Indices are on the axes of each space group's standard setting. Each crystal was relaxed beforehand in r²SCAN+rVV10 in VASP. The learned potential PET-MAD ranked its faces and endings, and with D3 chose the arrangement, and but for magnetic metals and some other magnets set the film's thinning and inner displacements and each slab's far face, which DFT holds as they are. r²SCAN+rVV10 in our DFT code (PAW, 480 eV, dipole correction) relaxed up to 6 Å on each side of the interface, and the same atoms of each slab alone, for up to three pairs of endings. The values are those of the pair with the highest work of separation less the cost of its two cuts, which is the potential's less what the bare slabs gain in DFT. That pair's bare substrate is then looked up in a table, made once beforehand, of the slabs that this library's calculations relaxed for the same cut of that face. The lowest in the same cell and on the same k-mesh is taken, unless one on another mesh, or in a smaller cell that tiles this one, is clearly lower. Any with more paired anions is passed over. The table's slab is run as it stands, in this cell and on this k-mesh, and here it's 0.11 J/m² lower than the search's own. So the work of separation, the substrate's bare levels and the dipole are that slab's. The bare film is the search's own, and may not be its lowest. The field that carries the joined cell's band edges to the interface is still fitted with the search's own slab. Band edges are those of the unstrained bulk crystals in HSE06, plus any spin–orbit shift, lined up by the atoms' potentials in each slab's middle, and followed to the interface along any field there. The spin–orbit shifts of BiScO₃ are HSE06's own, on that build. They're how far the whole zone's edges move, against the mean potential, when the coupling is turned on. The spin–orbit shifts of LaInO₃ are from r²SCAN in VASP.", "check_against_measurements": {"summary": "The valence offsets were compared with published measurements on 103 pairs, whatever face was measured, and the conduction offsets on 40, many of them derived from measured gaps. They were 0.91 and 0.93 eV off (root mean square). Half of the valence offsets were within 0.38 eV, but 19 missed by over 1 eV, and the worst by 3.9 eV. Sorted afterwards, those with a face that is said to be made neutral by a partly filled plane, or with a warning of a field, did no better than predicting no change, and those with a gap of over 6 eV were about 1.2 eV off. The work and the dipole are unchecked. About a fifth of the library was added after this comparison: most of its magnets, ordered alloys and semimetals, every crystal of over 24 atoms, and those with Pr, Nd or a noble gas.", "properties": {"valence offset": {"bar": "missed, with a mean error in a change of 0.92 eV, against a bar of 0.35 and 1.76 for predicting no change", "least_change_taken_as_resolved": "0.95 eV"}, "conduction offset": {"bar": "missed, with a mean error in a change of 0.70 eV, against a bar of 0.35 and 1.42 for predicting no change", "least_change_taken_as_resolved": "0.95 eV"}}}, "warnings": ["Nothing tests how far the two crystals would react in time, or whether this interface could be grown. Other faces, endings or oxygen contents can give very different values."], "caution": "Some of these results are doubtful; see the notes after them.", "substrate": {"formula": "BiScO3", "space_group": "Cc", "lattice_lengths_A": [9.855, 5.791, 10.05], "face": "(010)", "cells_in_the_ending": 1, "outer_planes_before_relaxing": "O₄, Bi₂O₂ at 0.9 Å, Sc₄ at 1.3 Å, Bi₂O₂ at 1.7 Å", "on_the_relaxed_bare_face": "each element's outermost atom lies at a depth of 0.0 Å for Bi, 0.4 Å for O and 1.5 Å for Sc", "hse06_gap_eV": 3.52, "r2scan_rvv10_gap_without_spin_orbit_coupling_eV": 3.1, "spin_orbit_coupling_included": true, "bare_ionisation_energy_eV": 6.45, "bare_electron_affinity_eV": 2.93}, "film": {"formula": "LaInO3", "space_group": "Pnma", "lattice_lengths_A": [5.941, 8.227, 5.723], "face": "(100)", "cells_in_the_ending": 1, "outer_planes_before_relaxing": "O₂, LaO at 0.9 Å, In₂O at 1.3 Å, La at 1.5 Å", "on_the_relaxed_bare_face": "each element's outermost atom lies at a depth of 0.0 Å for O, 0.7 Å for La and 0.9 Å for In", "note": "The lattice lengths are the unstrained crystal's, and the bare levels the strained film's.", "hse06_gap_eV": 4.35, "r2scan_rvv10_gap_without_spin_orbit_coupling_eV": 3.51, "spin_orbit_coupling_included": true, "bare_ionisation_energy_eV": 6.94, "bare_electron_affinity_eV": 2.59}, "fit": "2 cells of LaInO₃(100) on 1 of BiScO₃(010), with [011] along [100], in 94.0 Å² and 280 atoms; the film is strained by +2.1% and −2.2% in the plane and +0.0% along its normal", "values": {"valence_offset_eV": -0.21, "conduction_offset_eV": 0.62, "work_of_separation_J_per_m2": 2.38, "shortest_distance_across_A": 2.03, "interface_dipole_eV": 0.28, "alignment": "straddling (type I), with the lower conduction edge in BiScO₃ and the higher valence edge in BiScO₃"}, "standard_errors": {}, "definitions": {"valence_offset_eV": "The film's valence edge less the substrate's.", "conduction_offset_eV": "The film's conduction edge less the substrate's.", "work_of_separation_J_per_m2": "The energy to part the interface into two relaxed slabs, with the film still strained.", "shortest_distance_across_A": "The shortest distance between an atom of the substrate and one of the film.", "interface_dipole_eV": "How far joining raises the film's levels against the substrate's, from where a common vacuum level puts them."}, "search": ["the learned potential PET-MAD, with D3's dispersion, relaxed 32 placings, and has a work of separation of 2.50 J/m² for this one, against its own bare slabs", "BiScO₃ ends, before relaxing and in one cell of its face, in O₄, Bi₂O₂ at 0.9 Å, Sc₄ at 1.3 Å, Bi₂O₂ at 1.7 Å", "LaInO₃ ends, before relaxing and in one cell of its face, in O₂, LaO at 0.9 Å, In₂O at 1.3 Å, La at 1.5 Å"], "other_endings": [], "bonding": "shortest distance across 2.03 Å (O–Sc, the film's atom first); contacts within 1.17 times their covalent radii and 0.7 Å of both atoms' shortest: O–Sc 4.3 per nm² at 2.03–2.14 Å, In–O 4.3 per nm² at 2.14–2.21 Å, O–Bi 2.1 per nm² at 2.24–2.29 Å, La–O 7.4 per nm² at 2.38–3.07 Å", "structure": {"cell_A": [[9.855, 0.0, 0.0], [3.164, 9.539, 0.0], [0.0, 0.0, 53.76]], "symbols": "O O O O O O Bi Bi Sc Sc Sc Sc Bi Bi O O O O O O O O O O O O Bi Bi Sc Sc Sc Sc Bi Bi O O O O O O O O O O O O Bi Bi Sc Sc Sc Sc Bi Bi O O O O O O O O O O O O Bi Bi Sc Sc Sc Sc Bi Bi O O O O O O O O O O O O Bi Bi Sc Sc Sc Sc Bi Bi O O O O O O O O O O O O Bi Bi Sc Sc Sc Sc Bi Bi O O O O O O O O O O O O Bi Bi Sc Sc Sc Sc Bi Bi O O O O O O O O La O In In O La O O O O La O In In O La O O O O La O In In O La O O O O La O In In O La O O O O La O In In O La O O O O La O In In O La O O O O La O In In O La O O O O La O In In O La O O O O La O In In O La O O O O La O In In O La O O O O La O In In O La O O O O La O In In O La O O O O La O In In O La O O O O La O In In O La O O", "substrate_atoms": 140, "positions_from_the_learned_potential_A": [[7.74, 7.41, 6.75], [2.59, 7.51, 6.8], [5.26, 9.18, 7.11], [6.7, 0.19, 7.08], [3.4, 2.34, 7.54], [6.53, 4.52, 7.79], [7.87, 9.28, 7.59], [4.43, 7.35, 7.63], [4.74, 3.57, 8.26], [7.9, 6.06, 8.12], [1.8, 1.29, 8.19], [11.24, 8.62, 7.93], [7.83, 2.64, 8.34], [11.28, 4.93, 8.46], [9.55, 0.69, 8.43], [10.02, 6.95, 8.53], [3.65, 4.88, 9.27], [9.03, 4.47, 8.94], [5.85, 2.31, 9.34], [1.3, 2.96, 9.45], [3.16, 7.68, 9.53], [7.55, 7.34, 9.69], [10.59, 9.2, 9.95], [2.15, 0.26, 9.9], [8.32, 2.32, 10.5], [11.11, 5.44, 10.58], [9.8, 0.09, 10.49], [9.66, 7.33, 10.64], [9.81, 3.66, 10.91], [3.26, 6.06, 10.94], [6.54, 1.27, 11.0], [6.41, 8.46, 11.03], [3.12, 2.5, 11.27], [6.53, 4.78, 11.37], [4.63, 0.48, 11.39], [5.16, 6.8, 11.42], [8.57, 4.82, 12.18], [3.68, 4.45, 12.2], [1.12, 2.53, 12.21], [6.08, 2.87, 12.26], [7.66, 7.64, 12.59], [2.7, 7.3, 12.63], [5.27, 9.22, 12.64], [6.99, 0.05, 12.67], [3.53, 2.05, 13.47], [6.17, 5.29, 13.47], [4.95, 0.03, 13.52], [4.72, 7.3, 13.54], [4.84, 3.66, 13.84], [8.11, 6.05, 13.86], [1.6, 1.28, 13.88], [11.35, 8.43, 13.9], [8.06, 2.53, 14.2], [1.6, 4.8, 14.22], [9.52, 0.52, 14.27], [10.04, 6.82, 14.27], [3.64, 4.82, 15.07], [8.61, 4.45, 15.1], [6.05, 2.53, 15.11], [1.15, 2.87, 15.15], [2.73, 7.64, 15.48], [7.63, 7.3, 15.53], [10.19, 9.22, 15.54], [2.06, 0.05, 15.56], [8.46, 2.05, 16.37], [11.1, 5.29, 16.37], [0.02, 0.03, 16.41], [9.65, 7.3, 16.43], [9.77, 3.66, 16.74], [3.18, 6.05, 16.76], [6.53, 1.28, 16.77], [6.43, 8.43, 16.79], [3.14, 2.53, 17.1], [6.53, 4.8, 17.12], [4.59, 0.52, 17.16], [5.11, 6.82, 17.16], [8.57, 4.82, 17.97], [3.68, 4.45, 17.99], [1.12, 2.53, 18.0], [6.08, 2.87, 18.05], [7.66, 7.64, 18.38], [2.7, 7.3, 18.42], [5.27, 9.22, 18.43], [6.99, 0.05, 18.46], [3.53, 2.05, 19.26], [6.17, 5.29, 19.26], [4.95, 0.03, 19.31], [4.72, 7.3, 19.33], [4.84, 3.66, 19.63], [8.11, 6.05, 19.65], [1.6, 1.28, 19.67], [11.35, 8.43, 19.69], [8.06, 2.53, 19.99], [1.6, 4.8, 20.01], [9.52, 0.52, 20.06], [10.04, 6.82, 20.06], [3.64, 4.82, 20.86], [8.61, 4.45, 20.89], [6.05, 2.53, 20.9], [1.15, 2.87, 20.94], [2.74, 7.63, 21.25], [7.65, 7.27, 21.35], [10.19, 9.21, 21.33], [2.06, 0.02, 21.3], [8.43, 2.07, 22.19], [11.11, 5.29, 22.16], [3.21, 9.54, 22.21], [9.69, 7.28, 22.2], [9.76, 3.67, 22.5], [3.23, 6.08, 22.52], [6.48, 1.27, 22.51], [6.4, 8.43, 22.55], [3.05, 2.57, 22.93], [6.51, 4.86, 22.9], [4.57, 0.49, 22.97], [5.15, 6.78, 22.82], [8.56, 4.8, 23.75], [3.71, 4.47, 23.84], [1.09, 2.63, 23.88], [6.12, 2.85, 23.83], [7.42, 7.66, 24.32], [2.61, 7.29, 24.12], [5.06, 9.27, 24.01], [6.96, 0.17, 24.29], [3.53, 2.0, 25.07], [6.23, 5.19, 25.16], [4.88, 0.07, 25.12], [4.8, 7.45, 25.16], [4.84, 3.62, 25.41], [8.17, 6.07, 25.44], [1.54, 1.25, 25.47], [11.33, 8.56, 25.44], [8.04, 2.55, 25.27], [11.63, 5.45, 25.7], [9.45, 0.59, 25.72], [10.05, 6.85, 25.6], [2.84, 7.13, 26.66], [8.64, 4.26, 26.57], [6.31, 2.52, 26.57], [1.34, 2.25, 27.24], [12.06, 7.7, 47.01], [2.07, 0.38, 47.01], [9.87, 7.06, 46.33], [8.61, 1.88, 46.49], [9.69, 3.63, 46.09], [6.62, 1.38, 46.08], [11.22, 5.16, 45.97], [3.19, 9.54, 45.95], [10.37, 9.1, 45.02], [7.84, 7.27, 45.0], [2.96, 7.15, 44.23], [5.54, 9.04, 44.22], [8.18, 9.48, 43.52], [9.49, 0.59, 43.49], [1.63, 1.24, 43.19], [11.43, 8.42, 43.19], [10.16, 6.69, 43.02], [4.83, 7.26, 42.82], [6.86, 0.01, 41.99], [7.53, 7.73, 41.99], [2.6, 7.73, 41.37], [1.93, 0.01, 41.38], [9.75, 7.26, 40.51], [8.6, 1.88, 40.48], [9.84, 3.62, 40.2], [6.58, 1.23, 40.2], [11.08, 5.35, 39.92], [3.23, 9.51, 39.89], [10.38, 9.04, 39.02], [7.89, 7.23, 39.01], [2.96, 7.23, 38.41], [5.45, 9.04, 38.4], [8.16, 9.5, 37.54], [9.5, 0.58, 37.5], [1.65, 1.23, 37.22], [11.42, 8.39, 37.22], [10.18, 6.65, 36.95], [4.82, 7.26, 36.92], [6.86, 0.01, 36.04], [7.53, 7.73, 36.05], [2.6, 7.73, 35.43], [1.93, 0.01, 35.43], [9.75, 7.26, 34.56], [8.6, 1.88, 34.53], [9.84, 3.62, 34.25], [6.58, 1.23, 34.26], [11.08, 5.35, 33.98], [3.23, 9.51, 33.94], [10.38, 9.04, 33.08], [7.89, 7.23, 33.07], [2.97, 7.24, 32.51], [5.43, 9.07, 32.51], [8.16, 9.51, 31.57], [9.49, 0.58, 31.54], [1.65, 1.24, 31.3], [11.41, 8.37, 31.29], [10.19, 6.63, 30.96], [4.85, 7.31, 31.0], [6.87, 0.01, 30.12], [7.56, 7.72, 30.11], [2.65, 7.67, 29.57], [5.12, 9.5, 29.59], [9.73, 7.26, 28.56], [8.54, 1.93, 28.59], [9.86, 3.59, 28.26], [6.54, 1.19, 28.31], [11.13, 5.29, 27.92], [0.02, 0.02, 28.14], [10.58, 9.05, 27.3], [7.73, 6.93, 27.26], [5.56, 2.93, 47.01], [8.58, 5.15, 47.01], [3.36, 2.29, 46.33], [5.26, 6.65, 46.49], [6.34, 8.4, 46.09], [3.27, 6.15, 46.08], [4.71, 0.39, 45.97], [6.53, 4.77, 45.95], [3.86, 4.33, 45.02], [1.33, 2.5, 45.0], [6.3, 2.38, 44.23], [8.88, 4.27, 44.22], [1.67, 4.71, 43.52], [6.14, 5.36, 43.49], [8.14, 6.01, 43.19], [4.92, 3.65, 43.19], [3.65, 1.92, 43.02], [8.18, 2.49, 42.82], [3.51, 4.78, 41.99], [1.02, 2.96, 41.99], [5.95, 2.96, 41.37], [8.44, 4.78, 41.38], [3.24, 2.49, 40.51], [5.25, 6.65, 40.48], [6.49, 8.39, 40.2], [3.24, 6.0, 40.2], [4.57, 0.58, 39.92], [6.58, 4.74, 39.89], [3.87, 4.27, 39.02], [1.38, 2.46, 39.01], [6.31, 2.46, 38.41], [8.79, 4.27, 38.4], [1.65, 4.74, 37.54], [6.15, 5.35, 37.5], [8.16, 6.0, 37.22], [4.91, 3.62, 37.22], [3.67, 1.88, 36.95], [8.17, 2.49, 36.92], [3.51, 4.78, 36.04], [1.02, 2.96, 36.05], [5.95, 2.96, 35.43], [8.44, 4.78, 35.43], [3.24, 2.49, 34.56], [5.25, 6.65, 34.53], [6.49, 8.39, 34.25], [3.24, 6.0, 34.26], [4.57, 0.58, 33.98], [6.58, 4.74, 33.94], [3.87, 4.27, 33.08], [1.38, 2.46, 33.07], [6.32, 2.47, 32.49], [8.81, 4.29, 32.47], [1.63, 4.72, 31.61], [6.16, 5.34, 31.55], [8.18, 6.0, 31.27], [4.92, 3.6, 31.3], [3.67, 1.88, 31.02], [8.17, 2.5, 30.95], [3.48, 4.69, 30.11], [1.0, 2.95, 30.11], [5.96, 2.94, 29.52], [8.48, 4.75, 29.51], [3.24, 2.47, 28.63], [5.26, 6.65, 28.66], [6.5, 8.39, 28.29], [3.29, 5.96, 28.42], [4.54, 0.58, 28.12], [6.59, 4.76, 28.07], [4.06, 4.32, 27.14], [5.26, 9.09, 26.68]], "relaxed_positions_A": [[7.74, 7.41, 6.75], [2.59, 7.51, 6.8], [5.26, 9.18, 7.11], [6.7, 0.19, 7.08], [3.4, 2.34, 7.54], [6.53, 4.52, 7.79], [7.87, 9.28, 7.59], [4.43, 7.35, 7.63], [4.74, 3.57, 8.26], [7.9, 6.06, 8.12], [1.8, 1.29, 8.19], [11.24, 8.62, 7.93], [7.83, 2.64, 8.34], [11.28, 4.93, 8.46], [9.55, 0.69, 8.43], [10.02, 6.95, 8.53], [3.65, 4.88, 9.27], [9.03, 4.47, 8.94], [5.85, 2.31, 9.34], [1.3, 2.96, 9.45], [3.16, 7.68, 9.53], [7.55, 7.34, 9.69], [10.59, 9.2, 9.95], [2.15, 0.26, 9.9], [8.32, 2.32, 10.5], [11.11, 5.44, 10.58], [9.8, 0.09, 10.49], [9.66, 7.33, 10.64], [9.81, 3.66, 10.91], [3.26, 6.06, 10.94], [6.54, 1.27, 11.0], [6.41, 8.46, 11.03], [3.12, 2.5, 11.27], [6.53, 4.78, 11.37], [4.63, 0.48, 11.39], [5.16, 6.8, 11.42], [8.57, 4.82, 12.18], [3.68, 4.45, 12.2], [1.12, 2.53, 12.21], [6.08, 2.87, 12.26], [7.66, 7.64, 12.59], [2.7, 7.3, 12.63], [5.27, 9.22, 12.64], [6.99, 0.05, 12.67], [3.53, 2.05, 13.47], [6.17, 5.29, 13.47], [4.95, 0.03, 13.52], [4.72, 7.3, 13.54], [4.84, 3.66, 13.84], [8.11, 6.05, 13.86], [1.6, 1.28, 13.88], [11.35, 8.43, 13.9], [8.06, 2.53, 14.2], [1.6, 4.8, 14.22], [9.52, 0.52, 14.27], [10.04, 6.82, 14.27], [3.64, 4.82, 15.07], [8.61, 4.45, 15.1], [6.05, 2.53, 15.11], [1.15, 2.87, 15.15], [2.73, 7.64, 15.48], [7.63, 7.3, 15.53], [10.19, 9.22, 15.54], [2.06, 0.05, 15.56], [8.46, 2.05, 16.37], [11.1, 5.29, 16.37], [0.02, 0.03, 16.41], [9.65, 7.3, 16.43], [9.77, 3.66, 16.74], [3.18, 6.05, 16.76], [6.53, 1.28, 16.77], [6.43, 8.43, 16.79], [3.14, 2.53, 17.1], [6.53, 4.8, 17.12], [4.59, 0.52, 17.16], [5.11, 6.82, 17.16], [8.57, 4.82, 17.97], [3.68, 4.45, 17.99], [1.12, 2.53, 18.0], [6.08, 2.87, 18.05], [7.66, 7.64, 18.38], [2.7, 7.3, 18.42], [5.27, 9.22, 18.43], [6.99, 0.05, 18.46], [3.53, 2.05, 19.26], [6.17, 5.29, 19.26], [4.95, 0.03, 19.31], [4.72, 7.3, 19.33], [4.84, 3.66, 19.63], [8.11, 6.05, 19.65], [1.6, 1.28, 19.67], [11.35, 8.43, 19.69], [8.06, 2.53, 19.99], [1.6, 4.8, 20.01], [9.52, 0.52, 20.06], [10.04, 6.82, 20.06], [3.64, 4.82, 20.86], [8.61, 4.45, 20.89], [6.05, 2.53, 20.9], [1.15, 2.87, 20.94], [2.74, 7.63, 21.24], [7.65, 7.27, 21.35], [10.19, 9.2, 21.33], [2.06, 0.02, 21.29], [8.43, 2.07, 22.17], [11.11, 5.29, 22.15], [3.21, 9.53, 22.22], [9.68, 7.27, 22.2], [9.77, 3.67, 22.5], [3.23, 6.09, 22.53], [6.48, 1.26, 22.51], [6.4, 8.42, 22.55], [3.07, 2.56, 22.95], [6.49, 4.85, 22.92], [4.57, 0.49, 22.97], [5.15, 6.79, 22.82], [8.55, 4.81, 23.74], [3.72, 4.47, 23.84], [1.1, 2.61, 23.87], [6.11, 2.84, 23.84], [7.43, 7.65, 24.31], [2.64, 7.33, 24.11], [5.07, 9.27, 24.01], [6.96, 0.17, 24.29], [3.53, 1.99, 25.07], [6.24, 5.17, 25.17], [4.89, 0.06, 25.12], [4.78, 7.45, 25.17], [4.84, 3.61, 25.43], [8.17, 6.07, 25.45], [1.54, 1.25, 25.48], [11.33, 8.56, 25.45], [8.04, 2.56, 25.29], [11.61, 5.44, 25.75], [9.44, 0.6, 25.72], [10.05, 6.85, 25.57], [2.82, 7.14, 26.66], [8.65, 4.28, 26.57], [6.31, 2.53, 26.57], [1.34, 2.28, 27.24], [12.06, 7.7, 47.03], [2.06, 0.38, 47.03], [9.87, 7.06, 46.34], [8.61, 1.88, 46.51], [9.68, 3.63, 46.1], [6.62, 1.39, 46.1], [11.22, 5.16, 45.99], [3.19, 9.54, 45.97], [10.37, 9.1, 45.04], [7.84, 7.27, 45.02], [2.95, 7.15, 44.25], [5.53, 9.04, 44.24], [8.18, 9.48, 43.54], [9.49, 0.59, 43.51], [1.62, 1.24, 43.21], [11.42, 8.42, 43.21], [10.15, 6.69, 43.04], [4.83, 7.26, 42.84], [6.86, 0.01, 42.0], [7.53, 7.73, 42.01], [2.6, 7.73, 41.39], [1.93, 0.01, 41.4], [9.75, 7.26, 40.52], [8.59, 1.88, 40.49], [9.83, 3.62, 40.22], [6.58, 1.23, 40.22], [11.08, 5.35, 39.94], [3.23, 9.51, 39.9], [10.38, 9.04, 39.04], [7.89, 7.23, 39.03], [2.96, 7.23, 38.43], [5.44, 9.04, 38.42], [8.15, 9.51, 37.55], [9.49, 0.58, 37.52], [1.65, 1.23, 37.24], [11.42, 8.39, 37.24], [10.17, 6.65, 36.97], [4.82, 7.26, 36.94], [6.86, 0.01, 36.06], [7.53, 7.73, 36.07], [2.6, 7.73, 35.45], [1.93, 0.01, 35.45], [9.75, 7.26, 34.58], [8.59, 1.88, 34.55], [9.83, 3.62, 34.27], [6.58, 1.23, 34.27], [11.08, 5.35, 34.0], [3.23, 9.51, 33.96], [10.38, 9.04, 33.1], [7.89, 7.23, 33.09], [2.96, 7.24, 32.51], [5.44, 9.07, 32.51], [8.15, 9.52, 31.59], [9.49, 0.58, 31.54], [1.65, 1.24, 31.31], [11.41, 8.37, 31.31], [10.19, 6.63, 30.97], [4.85, 7.3, 31.03], [6.87, 0.01, 30.13], [7.56, 7.73, 30.12], [2.63, 7.68, 29.57], [5.12, 9.51, 29.59], [9.71, 7.28, 28.59], [8.53, 1.94, 28.59], [9.85, 3.6, 28.27], [6.53, 1.19, 28.31], [11.12, 5.31, 27.92], [0.01, 0.02, 28.17], [10.56, 9.05, 27.29], [7.72, 6.94, 27.25], [5.55, 2.93, 47.03], [8.57, 5.15, 47.03], [3.36, 2.29, 46.34], [5.26, 6.65, 46.51], [6.34, 8.4, 46.1], [3.27, 6.16, 46.1], [4.71, 0.39, 45.99], [6.53, 4.77, 45.97], [3.86, 4.33, 45.04], [1.33, 2.5, 45.02], [6.3, 2.38, 44.25], [8.88, 4.27, 44.24], [1.67, 4.71, 43.54], [6.14, 5.36, 43.51], [8.13, 6.01, 43.21], [4.91, 3.65, 43.21], [3.64, 1.92, 43.04], [8.18, 2.5, 42.84], [3.51, 4.78, 42.0], [1.02, 2.96, 42.01], [5.95, 2.96, 41.39], [8.44, 4.78, 41.4], [3.24, 2.49, 40.52], [5.25, 6.65, 40.49], [6.49, 8.39, 40.22], [3.23, 6.0, 40.22], [4.57, 0.58, 39.94], [6.57, 4.74, 39.9], [3.87, 4.27, 39.04], [1.38, 2.46, 39.03], [6.3, 2.46, 38.43], [8.79, 4.28, 38.42], [1.65, 4.74, 37.55], [6.15, 5.35, 37.52], [8.16, 6.0, 37.24], [4.91, 3.62, 37.24], [3.66, 1.88, 36.97], [8.16, 2.49, 36.94], [3.51, 4.78, 36.06], [1.02, 2.96, 36.07], [5.95, 2.96, 35.45], [8.44, 4.78, 35.45], [3.24, 2.49, 34.58], [5.25, 6.65, 34.55], [6.49, 8.39, 34.27], [3.23, 6.0, 34.27], [4.57, 0.58, 34.0], [6.57, 4.74, 33.96], [3.87, 4.27, 33.1], [1.38, 2.46, 33.09], [6.31, 2.46, 32.5], [8.81, 4.29, 32.47], [1.62, 4.72, 31.63], [6.16, 5.34, 31.55], [8.18, 6.01, 31.29], [4.91, 3.61, 31.31], [3.66, 1.89, 31.04], [8.17, 2.5, 30.97], [3.48, 4.7, 30.12], [1.0, 2.95, 30.12], [5.94, 2.94, 29.52], [8.48, 4.77, 29.51], [3.24, 2.48, 28.65], [5.26, 6.66, 28.67], [6.49, 8.4, 28.29], [3.29, 5.97, 28.44], [4.53, 0.6, 28.12], [6.58, 4.76, 28.1], [4.05, 4.33, 27.15], [5.23, 9.1, 26.68]], "largest_force_eV_per_A": 0.055}, "notes_on_the_results": {"warnings": ["The joined cell has rearranged, moving an atom of O in BiScO₃ by 2.5 Å and an atom of O in LaInO₃ by 3.0 Å, and another search could end elsewhere.", "The crystals have begun to react or mix, and the values include that. These atoms have lost at least half of their shortest bonds to their own crystal, and are bonded to the other: 1 O of BiScO₃ (from Bi to In).", "Alone, the slab of BiScO₃ has rearranged, moving an atom of Bi by 1.7 Å. Its bare levels are that slab's, and the work is measured against it.", "The method joins the film to the table's slab again only where under 0.5 J/m² of work is left, so this joined cell is the search's own, and may not be the lowest. A lower one would have a higher work, and could have another line-up and dipole.", "The comparison with measurements had each search's own bare slabs and joined cell, so it doesn't test a work that is found this way.", "The comparison with measurements had no search of the whole zone, and took every spin–orbit shift from r²SCAN, so it doesn't test how the edges of BiScO₃ are found here."]}, "run_times": ["structure search with the learned potential PET-MAD and D3 (280 atoms): 934 s on 16 vCPUs (AMD EPYC).", "r²SCAN+rVV10 potentials and edges of a bulk crystal in our DFT code, 2 runs (20 atoms): 12 to 13 s each on 16 vCPUs (AMD EPYC).", "HSE06 band edges of a bulk crystal in our DFT code, 2 runs (20 atoms): 8 to 16 s each on 60 vCPUs (AMD EPYC).", "r²SCAN+rVV10 relaxation of a slab in our DFT code, 3 runs (140 to 280 atoms): 98 to 823 s each on 16 vCPUs (AMD EPYC, Intel Xeon).", "r²SCAN+rVV10 single point of a slab in our DFT code, 3 runs (140 to 280 atoms): 54 to 378 s each on 16 vCPUs (AMD EPYC, Intel Xeon).", "r²SCAN+rVV10 single point of the table's slab in our DFT code (140 atoms): 72 s on 16 vCPUs (AMD EPYC).", "HSE06 band edges of BiScO₃, at listed points and over the zone, in our DFT code (20 atoms): 48 s on 16 vCPUs (Intel Xeon).", "HSE06 band edges of BiScO₃ over the zone, without and with spin–orbit coupling, each started from r²SCAN, in our DFT code (20 atoms): 552 s on 16 vCPUs (Intel Xeon).", "HSE06 band edges of LaInO₃, at listed points and over the zone, in our DFT code (20 atoms): 24 s on 16 vCPUs (Intel Xeon)."]}